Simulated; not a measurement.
{"film": "amorphous In–Ga oxide (In:Ga = 1:5)", "defect": "one added O", "series": "Added O atoms in amorphous In–Ga oxide (In:Ga = 1:5), from site to site", "method": "Plane-wave PAW DFT in our DFT code, at the one k-point (¼, ¼, ¼) and at the film's own fixed lattice. r²SCAN found the structures, with the middle of a smooth cutoff at 330 eV in the searches and then at 540 eV. HSE06, DD-PBE0 and HISS are single points at those structures, at 510 eV. DD-PBE0 has 1/ε∞ = 0.298 of exact exchange, by the film's calculated ε∞, and HISS is a double range-separated hybrid. An even number of electrons was relaxed without spin, and then tested for a lower magnetic state in r²SCAN, but in the hybrids only at a peroxide's saddles with a narrow gap. \"HSE06, relaxed\" is no single point, but has each structure converged again in HSE06. At each charge DFT relaxed starting structures about the site. Where a first round of those gave a form of the wanted sort, with an even number of electrons, a learned potential proposed more. The lowest form of that sort was taken, which needn't be the lowest in the cell. Where hops were searched, it then settled, step by step, into any lower minimum that it reaches with its charge kept, either over less than 0.2 eV or, if that minimum is no hop away, by a way no higher than its lowest hop. The film wasn't annealed about it. At −2 the added O is an oxide ion like the rest, and is taken to be the one that is left over when all O are matched to the perfect film's sites by the least movement. At 0 two O are bonded, as a peroxide. The first starts lay within about 3.5 Å of the chosen O, and were followed wherever they relaxed to. The charge −1, which has one hole within 4.2 Å of the added O, was searched from their forms. A single hole counts as trapped if two atoms have at least 0.45 of its spin in r²SCAN, by Hirshfeld's moments. r²SCAN tends to spread a hole, and to distort the film too little about it. It may find none where a hybrid would, and the hybrids' single points may bind one too weakly. That, or a missed form, would make the correlation energy U too low. So a hole was also relaxed in HSE06 directly, with the metals pushed back from one O near the defect, and the spin set there. It began from r²SCAN's lowest minimum, or from the form with no hole, and r²SCAN's starts may include its result. In \"HSE06, relaxed\", levels and comparisons between sites take the lower of the two forms, unless that hole went over 4.2 Å away. Where it's over 0.1 eV the lower, those comparisons leave out the other methods' values that involve this charge, as a film's means always do. They leave out those values in every method where HSE06's hole didn't stay at the defect, and r²SCAN's lies over 0.2 eV above one that spread or went elsewhere. A hop moves the defect by over 1.5 Å, or changes which anions are bonded to each other. It keeps its charge all the way, and in r²SCAN has a barrier back of at least 0.15 eV. Ways on which the charge leaves for a band weren't aimed at, and don't count. An oxide ion often moves by pushing on the next, so any O within 3 Å of it may make that move. But where the spare's own place moves no more than 1.5 Å, it's called a rearrangement, and isn't ranked among the ion's hops. A peroxide's paths were searched without spin, so a lower one on which its two holes part would be missed. A hop's barrier is r²SCAN's highest saddle over the start, with no zero-point energy or correction for images. Where it has several, those within 0.1 eV of that one were tested too, and some lower ones, as where its prefactor is large. So was every saddle at which a peroxide's bond is over 1.6 Å long, or shared with a third O, as the hybrids raise those. Its rate adds the waiting time over any of them that lengthens the wait by a quarter or more in some method. An untested one may still be the slowest. A rate is along that one way, and counts no time in any minimum but the start. A hop's end may fall further. A single hop may be undone, so these aren't the activation energies of diffusion. Climbing-image nudged elastic bands (NEBs) ran towards the likeliest neighbouring minima. A saddle was sought at each hump, and any that converged was relaxed down both sides, until saddles, or NEBs with no hump, joined the two ends, or a few rounds had run. The lowest hops found are given, with each sort of end in turn. Rates are from harmonic transition-state theory with quantum modes and no thermal expansion, times Skodje and Truhlar's tunnelling factor for a parabolic barrier. A prefactor is one saddle's rate divided by exp(−barrier/kT), so it includes the zero-point energy, which the barrier leaves out. Every method's rate has r²SCAN's prefactor, in which any other mode within 15 cm⁻¹ of zero counts as 15. The modes are the whole cell's, at the lower cutoff. Structures and charges are r²SCAN's. A way that was still unjoined after a few rounds of NEBs was dropped, unless those put it under every joined hop, in which case more were run. In, Ga and Zn count as bonded to O, F or N within 2.65, 2.35 and 2.5 Å, and to Cl within 0.35 more. Two anions are bonded within 2.1 Å, or 2.3 with Cl. A metal's count of O leaves out an added O₂. Its bond to O is broken or made if it passes that length by 0.15 Å on both sides.", "film's_making": "The film is modelled by 8 cubic, periodic and stoichiometric cells of 180 atoms, with no surface and no hydrogen of their own. A learned potential cooled each from a melt, at 10 K/ps from 1,900 to 700 K, at no pressure. r²SCAN relaxed the cells to zero pressure, though a cube keeps a shear stress of about 1 GPa, and aged them: it put a vacancy (neutral, and +2) or a proton at each O, or a hydride beside each metal atom, relaxed, undid that and relaxed again, and kept any form that was over 0.04 eV lower with no O–O or metal–metal bond. A wider search can still find lower ones. A sputtered or ALD film isn't made so, and its structure may differ.", "known_errors": "At 14 sites of seven such defects in two compositions, r²SCAN's search was repeated with about twice the starts and paths. Two, of F and Cl in an O's place, found lower starts and hadn't ended. Of the others' 14 lowest barriers, eight stayed within 0.05 eV, and six fell, by 3 to 23%, so a lower hop is often missed. Converged again in cells four times as large, in r²SCAN at the lower cutoff, 13 barriers moved by 0.06 eV (root mean square; 4% of their mean), and one of them by about 20%. Another, which moves 26 atoms, didn't converge there. At the same structures, 94 r²SCAN barriers, none of them O₂'s, differed in VASP by 0.05 eV (root mean square; 4% of their mean), and the oxide ion's by 9%. Against the RPA at the same structures, 131 barriers of F, Cl, N₂ and the oxide ion differed by 8% in r²SCAN, 4% in HSE06, 5% in DD-PBE0 and 14% in HISS (root mean squares, over their mean of 1.3 eV). But 31 of a peroxide were on average 5% under the RPA's in r²SCAN, and 28% over it in HSE06, 33% in DD-PBE0 and 55% in HISS. These defects' prefactors weren't tested, and nor was the harmonic approximation.", "lab_check": "We know of no measured barrier or rate that is surely this defect's, so these values are unchecked.", "cell": {"atoms": "In12 Ga60 O108", "side_Å": 12.98, "film's_density_g/cm³": 5.5}, "site": "cell 8, site 99, an O that was chosen at random, apart from its cell's others", "charges": [{"charge": "−2", "start": {"it_is": "an oxide ion", "its_anions": [{"atom": "O", "its_metals_(and_how_many_O_each_has)": "Ga at 1.93 Å (5 O), Ga at 1.95 Å (5 O), Ga at 2.01 Å (5 O), In at 2.09 Å (6 O)", "Bader_charge_e": -1.33}]}, "other_charges'_lowest_forms,_with_electrons_at_the_conduction_edge": {"0": {"away_Å": 4.2, "over_this_start,_with_that_move_but_no_barrier_eV": {"r²SCAN": 2.49, "HSE06": 2.91, "DD-PBE0": 4.0, "HISS": 4.0, "HSE06, relaxed": 2.95}}, "−1": {"away_Å": 3.4, "over_this_start,_with_that_move_but_no_barrier_eV": {"r²SCAN": 1.84, "HSE06": 2.34, "DD-PBE0": 2.95, "HISS": 3.1, "HSE06, relaxed": 2.24}}}, "search": "85 relaxations at neighbouring places, 39 NEBs and 45 saddles, some of which may be the same", "hops": [{"hop": "the spare oxide ion moves on", "the_spare's_place_moves,_whichever_O_takes_it,_by_Å": 5.55, "saddles_on_the_way": 2, "film's_change": {"furthest_move": "O by 1.94 Å", "move_over_0.5_Å": "4 O", "bonds_broken": "4 Ga–O", "bonds_made": "3 Ga–O"}, "saddle": {"its_unstable_mode_moves_most": "O", "moving_O's_metals": "Ga at 1.77 Å (5 O), In at 2.06 Å (5 O)", "atoms_within_3.5_Å_of_the_moving_O_xyz": "O 0.00 0.00 0.00; Ga 1.17 -1.22 -0.55; In 0.17 1.96 -0.62; O 0.45 2.09 1.48; Ga 1.45 0.66 2.10; O 2.43 -0.58 1.01; O 0.18 1.14 -2.59; O -2.58 1.21 0.63; O 0.19 -1.97 -2.23; O 1.08 -2.87 0.36; Ga -0.52 -0.42 -3.13; O -2.54 -2.05 -0.17; O 2.54 -1.08 -1.84; O -2.18 -0.78 -2.47; In -3.39 -0.22 -0.79; Ga -1.66 -2.53 -1.76", "imaginary_wavenumber_cm⁻¹": 82}, "end": {"it_is": "an oxide ion", "its_anions": [{"atom": "O", "its_metals_(and_how_many_O_each_has)": "Ga at 1.80 Å (5 O), In at 1.99 Å (6 O), In at 2.22 Å (6 O)", "Bader_charge_e": -1.27}]}, "end_over_the_start_eV": {"r²SCAN": 0.67, "HSE06": 0.72, "DD-PBE0": 0.76, "HISS": 0.85, "HSE06, relaxed": 0.72}, "barrier_eV": {"r²SCAN": 0.84, "HSE06": 0.91, "DD-PBE0": 0.98, "HISS": 1.07, "HSE06, relaxed": 0.91}, "barrier's_range_across_methods": {"eV": 0.23, "percent_of_their_mean": 24}, "zero-point_change_eV": -0.06, "other_saddles_that_slow_it": [{"over_r²SCAN's_highest_eV": {"r²SCAN": 0.0, "HSE06": -0.03, "DD-PBE0": -0.05, "HISS": -0.1}, "imaginary_wavenumber_cm⁻¹": 80, "zero-point_change_eV": -0.03, "prefactor_THz": {"100 °C": 63.0, "250 °C": 60.0, "400 °C": 58.0}}], "rates": {"100 °C": {"prefactor_THz": 310.0, "log10_of_the_rate_per_second": {"r²SCAN": 2.3, "HSE06": 1.7, "DD-PBE0": 1.0, "HISS": -0.1, "HSE06, relaxed": 1.7}, "range_in_decades": 2.4}, "250 °C": {"prefactor_THz": 250.0, "log10_of_the_rate_per_second": {"r²SCAN": 5.6, "HSE06": 5.1, "DD-PBE0": 4.6, "HISS": 3.9, "HSE06, relaxed": 5.1}, "range_in_decades": 1.7}, "400 °C": {"prefactor_THz": 230.0, "log10_of_the_rate_per_second": {"r²SCAN": 7.4, "HSE06": 7.0, "DD-PBE0": 6.6, "HISS": 6.1, "HSE06, relaxed": 7.0}, "range_in_decades": 1.3}}, "notes": ["Its rates count the other saddle given too, while the barrier and the prefactor beside them are those of r²SCAN's highest alone. A height over it is from single points at both saddles, as the search left them, with spin tested only at a narrow gap. Relaxed HSE06 takes HSE06's."]}, {"hop": "the spare oxide ion moves on", "the_spare's_place_moves,_whichever_O_takes_it,_by_Å": 3.68, "saddles_on_the_way": 5, "film's_change": {"furthest_move": "O by 2.07 Å", "move_over_0.5_Å": "7 O", "bonds_broken": "2 In–O and 3 Ga–O", "bonds_made": "4 In–O and 2 Ga–O"}, "saddle": {"its_unstable_mode_moves_most": "O", "moving_O's_metals": "Ga at 1.85 Å (5 O), In at 2.12 Å (6 O), In at 2.52 Å (6 O)", "atoms_within_3.5_Å_of_the_moving_O_xyz": "O 0.00 0.00 0.00; Ga 1.37 0.38 1.19; In -1.86 0.18 -1.01; In -1.02 -1.71 1.55; O 1.81 -1.65 0.81; Ga 1.02 0.73 -2.26; O 0.31 2.08 1.58; O -0.63 -0.01 -2.72; O -2.41 -1.67 -0.25; Ga -1.44 1.68 1.96; O 0.03 -2.44 -1.74; O -1.45 -0.01 2.71; O -2.65 1.68 0.42; Ga 1.32 -3.06 -0.44; O 2.82 0.82 -1.75; O 1.63 -0.14 3.01; O 3.12 1.06 1.12; O -1.85 2.13 -2.05", "imaginary_wavenumber_cm⁻¹": 213}, "end": {"it_is": "an oxide ion", "its_anions": [{"atom": "O", "its_metals_(and_how_many_O_each_has)": "Ga at 1.89 Å (5 O), In at 2.05 Å (6 O), In at 2.08 Å (6 O), Ga at 2.35 Å (5 O)", "Bader_charge_e": -1.3}]}, "end_over_the_start_eV": {"r²SCAN": 0.27, "HSE06": 0.4, "DD-PBE0": 0.49, "HISS": 0.69, "HSE06, relaxed": 0.38}, "barrier_eV": {"r²SCAN": 0.9, "HSE06": 0.91, "DD-PBE0": 0.93, "HISS": 0.98, "HSE06, relaxed": 0.91}, "barrier's_range_across_methods": {"eV": 0.08, "percent_of_their_mean": 9}, "zero-point_change_eV": -0.04, "rates": {"100 °C": {"prefactor_THz": 23.0, "log10_of_the_rate_per_second": {"r²SCAN": 1.2, "HSE06": 1.1, "DD-PBE0": 0.8, "HISS": 0.1, "HSE06, relaxed": 1.1}, "range_in_decades": 1.1}, "250 °C": {"prefactor_THz": 20.0, "log10_of_the_rate_per_second": {"r²SCAN": 4.7, "HSE06": 4.5, "DD-PBE0": 4.3, "HISS": 3.9, "HSE06, relaxed": 4.6}, "range_in_decades": 0.8}, "400 °C": {"prefactor_THz": 19.0, "log10_of_the_rate_per_second": {"r²SCAN": 6.6, "HSE06": 6.5, "DD-PBE0": 6.3, "HISS": 5.9, "HSE06, relaxed": 6.5}, "range_in_decades": 0.6}}}], "barriers_of_the_other_hops_that_were_found,_in_r²SCAN_at_the_lower_cutoff_eV": [1.46, 1.46, 2.02], "notes": ["While its hops were searched, it settled 0.34 eV under the first search's lowest form, in r²SCAN, and they start from there."]}, {"charge": "0", "start": {"it_is": "a peroxide ion", "bonds": ["O–O at 1.447 Å"], "its_anions": [{"atom": "O", "its_metals_(and_how_many_O_each_has)": "Ga at 1.97 Å (5 O), Ga at 2.01 Å (5 O)", "Bader_charge_e": -0.69}, {"atom": "O", "its_metals_(and_how_many_O_each_has)": "Ga at 1.92 Å (5 O), Ga at 2.02 Å (5 O)", "Bader_charge_e": -0.71}]}, "other_charges'_lowest_forms,_with_electrons_at_the_conduction_edge": {"−1": {"away_Å": 2.7, "over_this_start,_with_that_move_but_no_barrier_eV": {"r²SCAN": -0.65, "HSE06": -0.57, "DD-PBE0": -1.05, "HISS": -0.9, "HSE06, relaxed": -0.71}}, "−2": {"away_Å": 4.2, "over_this_start,_with_that_move_but_no_barrier_eV": {"r²SCAN": -2.49, "HSE06": -2.91, "DD-PBE0": -4.0, "HISS": -4.0, "HSE06, relaxed": -2.95}}}, "search": "36 relaxations at neighbouring places, 21 NEBs and 22 saddles, some of which may be the same", "hops": [{"hop": "the O–O bond passes to another pair of O", "saddles_on_the_way": 5, "film's_change": {"furthest_move": "O by 1.85 Å", "move_over_0.5_Å": "4 O and 1 Ga", "bonds_broken": "5 Ga–O", "bonds_made": "1 In–O and 3 Ga–O"}, "saddle": {"its_unstable_mode_moves_most": "O", "bonds": ["O–O at 1.838 Å", "O–O at 1.864 Å"], "its_anions": [{"atom": "O", "its_metals_(and_how_many_O_each_has)": "Ga at 1.90 Å (5 O), Ga at 1.92 Å (4 O), Ga at 2.01 Å (5 O)", "Bader_charge_e": -1.08}, {"atom": "O", "its_metals_(and_how_many_O_each_has)": "Ga at 1.88 Å (5 O), In at 2.05 Å (5 O)", "Bader_charge_e": -1.04}, {"atom": "O", "its_metals_(and_how_many_O_each_has)": "Ga at 1.88 Å (4 O)", "Bader_charge_e": -0.58}], "moving_O's_metals": "Ga at 1.88 Å (4 O)", "atoms_within_3.5_Å_of_the_moving_O_xyz": "O 0.00 0.00 0.00; O -0.77 0.97 1.36; O 0.76 -0.99 -1.39; Ga 1.81 0.26 0.42; In -0.74 -0.31 -2.62; O 2.20 -1.24 1.48; Ga -2.48 0.20 1.66; O 1.98 1.68 1.64; Ga -1.43 2.67 0.73; O -1.67 -1.48 2.19; O 2.82 0.86 -1.05; O -0.36 3.19 -0.64; Ga 0.46 1.71 2.77; O -2.75 -0.21 -1.89", "imaginary_wavenumber_cm⁻¹": 324}, "end": {"it_is": "a peroxide ion", "bonds": ["O–O at 1.475 Å"], "its_anions": [{"atom": "O", "its_metals_(and_how_many_O_each_has)": "Ga at 1.94 Å (5 O), In at 2.08 Å (5 O)", "Bader_charge_e": -0.77}, {"atom": "O", "its_metals_(and_how_many_O_each_has)": "Ga at 1.87 Å (4 O)", "Bader_charge_e": -0.6}]}, "end_over_the_start_eV": {"r²SCAN": 0.38, "HSE06": 0.24, "DD-PBE0": 0.17, "HISS": 0.05, "HSE06, relaxed": 0.22}, "barrier_eV": {"r²SCAN": 0.91, "HSE06": 1.12, "DD-PBE0": 1.16, "HISS": 1.25, "HSE06, relaxed": 1.12}, "barrier's_range_across_methods": {"eV": 0.34, "percent_of_their_mean": 31}, "zero-point_change_eV": 0.01, "rates": {"100 °C": {"prefactor_THz": 10.0, "log10_of_the_rate_per_second": {"r²SCAN": 0.8, "HSE06": -2.1, "DD-PBE0": -2.6, "HISS": -3.8, "HSE06, relaxed": -2.1}, "range_in_decades": 4.6}, "250 °C": {"prefactor_THz": 11.0, "log10_of_the_rate_per_second": {"r²SCAN": 4.3, "HSE06": 2.2, "DD-PBE0": 1.9, "HISS": 1.0, "HSE06, relaxed": 2.3}, "range_in_decades": 3.3}, "400 °C": {"prefactor_THz": 12.0, "log10_of_the_rate_per_second": {"r²SCAN": 6.3, "HSE06": 4.7, "DD-PBE0": 4.4, "HISS": 3.7, "HSE06, relaxed": 4.7}, "range_in_decades": 2.6}}}], "barriers_of_the_other_hops_that_were_found,_in_r²SCAN_at_the_lower_cutoff_eV": [1.07, 1.38, 1.45, 1.65, 1.68, 1.97], "notes": ["In r²SCAN, HSE06, DD-PBE0, HISS and relaxed HSE06, another charge's lowest form lies under the top of every hop that was found, so it may sooner change its charge in a film that has free electrons. Doing so in place may take more."]}], "note_on_the_runs": "A run of rough relaxations has up to four, with the time of all and the steps of the longest.", "run_times": ["rough r²SCAN relaxations of a search, in our DFT code, 33 runs (181 atoms): 428 to 2,448 s each on 4 vCPUs (AMD EPYC, AMD EPYC 9755, Intel Xeon).", "rough r²SCAN bands, with their saddles and descents, in our DFT code, 60 runs (181 atoms): 180 to 5,092 s each on 4 vCPUs (AMD EPYC, AMD EPYC 9755, Intel Xeon).", "r²SCAN saddle search and single point, in our DFT code, 3 runs (181 atoms): 307 to 869 s each on 8 vCPUs (AMD EPYC 9755, Intel Xeon).", "single points in HSE06, DD-PBE0, HISS, with the search for lower states, in our DFT code, 6 runs (181 atoms): 39 to 62 s each on one H100.", "HSE06 saddle search and single point, in our DFT code, 3 runs (181 atoms): 29 to 37 s each on one H100.", "r²SCAN relaxation and single point, in our DFT code, 3 runs (181 atoms): 275 to 548 s each on 8 vCPUs (AMD EPYC 9755, Intel Xeon).", "HSE06 relaxation and single point, in our DFT code, 3 runs (181 atoms): 23 to 26 s each on one H100.", "the whole cell's rough r²SCAN force constants, by finite differences, in our DFT code, 6 runs (181 atoms): 180 to 234 s each on one H100.", "single points in r²SCAN, HSE06, DD-PBE0, HISS, with the search for lower states, in our DFT code, 2 runs (181 atoms): 41 to 51 s each on one H100."]}